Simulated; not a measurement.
{"formula": "W4Al17", "space_group": "C2/c", "property": "plasma frequency and Fermi velocity", "method": {"name": "r²SCAN", "program": "The DFT code and BoltzTraP2 26.3.1", "known_error": "In our tests on 28 metals, its plasma frequencies missed the measured ones by 13% in the median and were mostly too high, most of all in the magnets Fe and FeSn, at 1.7 and 2.6 times the measured."}, "notes": ["BoltzTraP2 interpolated the bands from 760 irreducible k-points. The sums over the Fermi surface are at 300 K, without spin–orbit coupling. The plasma frequency is Drude's, unscreened. All electrons are taken to have one mean free path λ, which isn't calculated. Correlations that make electrons heavier are left out."], "values": {"plasma_frequency_eV": 2.44, "rms_fermi_velocity_1e5_m_per_s": 3.79, "resistivity_times_mean_free_path_1e-16_ohm_m2": 37.2, "lowest_plasma_frequency_eV": 1.5, "highest_plasma_frequency_eV": 2.96, "resistivity_times_mean_free_path_along_best_axis_1e-16_ohm_m2": 26.4, "resistivity_times_mean_free_path_along_worst_axis_1e-16_ohm_m2": 68.3}, "structure": {"cell": {"a": 9.144, "b": 4.892, "c": 28.691, "beta": 96.59}, "sites": [["W", "8f", 0.1135, 0.1419, 0.4594], ["W", "8f", 0.2048, 0.3433, 0.8204], ["Al", "4e", 0, 0.8146, 0.25], ["Al", "8f", 0.0311, 0.3275, 0.2009], ["Al", "8f", 0.0599, 0.1715, 0.6556], ["Al", "8f", 0.0966, 0.317, 0.1058], ["Al", "8f", 0.1268, 0.3613, 0.0068], ["Al", "8f", 0.124, 0.1639, 0.5546], ["Al", "8f", 0.1343, 0.3462, 0.914], ["Al", "8f", 0.1831, 0.1619, 0.3695], ["Al", "8f", 0.2273, 0.1577, 0.2729]], "relaxed_in": "r²SCAN", "starting_structure": "a guess, made by putting other elements into another crystal's structure, and relaxing or resizing it with learned potentials"}, "ground_state": {"method": "r²SCAN", "program": "dft", "energy_above_hull_meV_per_atom": 8, "magnetic_order": "none"}, "notes_on_the_results": {"notes": ["The plasma frequency is 2.96 eV at 2° from a, 2.63 along b and 1.50 at 2° from the normal to the ab plane, with a root mean square of 2.44. On their own k-mesh, these sums have 0.24 states per eV and atom at the Fermi level.", "The resistivity times λ is 26.4 × 10⁻¹⁶ Ω m² at 2° from a, 35.5 along b and 68.3 at 2° from the normal to the ab plane, with a harmonic mean of 37.2."]}, "run_times": {"this_property": ["r²SCAN single point with band energies, 7 runs (42 atoms, 80 k-points): from 14 s (bands at 46 k-points) to 2.0 min (bands at 320 k-points) on 16 vCPUs (AMD EPYC), summing to 9.6 min.", "BoltzTraP2, band interpolation and Boltzmann transport, 4 runs (42 atoms, 9 bands): from 4 s (46 irreducible k-points) to 5 s (760 irreducible k-points) on 4 vCPUs (Intel Xeon), summing to 17 s.", "Together these used 2.6 vCPU-hours."]}}